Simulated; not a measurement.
{"material": "amorphous Si₄₄Al₄₀Ta₁₆ oxide", "family": "silicate, aluminate and oxynitride glasses", "design": {"Al": 40, "Mg": 0, "Sr": 0, "La": 0, "Y": 0, "Sc": 0, "Ta": 16, "Ti": 0, "nitrogen": 0}, "nominal_atomic_percent": {"Si": 15.28, "Al": 13.89, "Ta": 5.56, "O": 65.28}, "method": "One small cell of this glass, which a learned potential quenched from the melt. r²SCAN in the DFT code relaxed the atoms without spin, in a cell whose volume the potential had set, and HSE06 was run on the result. A gap lies between a cell's highest filled and lowest empty levels at Γ, so tail and defect states count. The formation energy is from the elements' crystals and O₂ and N₂ molecules, with no correction. The quench is many orders of magnitude faster than any real melt's, and the glass has no hydrogen or pores, so a deposited film may be denser or lighter. This composition may crystallise or unmix when it is really melted.", "check_against_measurements": "None of these values has been checked against measurements.", "atoms_in_the_cell": {"Al": 11, "O": 53, "Si": 12, "Ta": 5}, "shows_crystalline_order": false, "formation_energy_ev_per_atom": -2.971, "r2scan_gap_ev": 3.859, "hse06_gap_ev": 5.053, "relaxation": {"converged": true, "steps": 11, "energy_change_ev": -0.214, "largest_force_left_ev_per_angstrom": 0.043}, "structure_from_the_learned_potential": {"cubic_cell_side_angstrom": 10.508, "positions_angstrom": {"Al": [[1.024, 3.685, 2.096], [0.939, 9.184, 8.235], [1.318, 4.451, 6.054], [2.614, 0.734, 9.067], [5.988, 3.752, 10.083], [4.104, 3.138, 4.688], [5.887, 8.487, 5.914], [6.508, 6.396, 0.968], [10.473, 8.636, 2.391], [3.865, 5.714, 9.756], [9.058, 6.98, 9.31]], "O": [[2.736, 9.464, 8.74], [9.33, 1.076, 7.263], [5.545, 5.497, 10.346], [8.825, 0.471, 9.656], [8.168, 6.45, 7.944], [8.464, 1.458, 1.502], [4.268, 1.769, 3.62], [7.362, 9.498, 6.063], [4.072, 4.038, 9.162], [2.969, 1.913, 7.873], [1.342, 7.883, 1.635], [8.825, 1.196, 4.322], [5.584, 7.9, 1.378], [10.272, 8.169, 8.94], [0.756, 5.889, 5.304], [10.022, 3.477, 1.224], [9.431, 7.287, 2.835], [4.623, 3.369, 6.508], [8.471, 6.263, 5.342], [6.215, 2.839, 8.592], [9.632, 9.653, 1.312], [6.696, 1.85, 6.198], [7.518, 7.537, 10.414], [0.3, 9.326, 3.947], [5.364, 3.124, 1.295], [2.343, 4.506, 7.398], [3.54, 1.145, 10.453], [6.124, 6.83, 6.28], [2.677, 5.804, 0.485], [3.964, 10.21, 2.048], [5.548, 8.691, 4.197], [9.893, 2.873, 9.212], [0.206, 3.075, 5.912], [9.245, 4.358, 3.546], [1.596, 0.801, 5.089], [7.008, 10.058, 0.715], [7.116, 4.409, 6.595], [6.775, 5.339, 2.261], [2.841, 9.101, 4.44], [4.64, 9.029, 6.977], [9.655, 5.495, 10.031], [1.187, 5.365, 2.575], [7.064, 2.952, 3.276], [5.318, 9.044, 9.478], [0.437, 2.468, 3.336], [2.365, 3.382, 4.882], [0.804, 0.496, 8.883], [3.425, 6.913, 2.752], [7.698, 3.823, 0.027], [4.871, 4.335, 3.74], [3.78, 7.046, 8.671], [2.46, 2.81, 1.738], [1.067, 9.194, 6.513]], "Si": [[7.45, 6.025, 6.604], [1.419, 9.67, 5.031], [8.539, 0.087, 0.684], [3.441, 3.425, 7.8], [4.137, 8.577, 8.414], [1.091, 2.277, 4.828], [2.133, 6.505, 1.813], [9.274, 3.973, 10.319], [6.327, 8.731, 0.168], [5.997, 4.007, 2.664], [9.868, 1.317, 8.79], [6.237, 3.162, 7.045]], "Ta": [[3.926, 1.697, 1.716], [8.872, 2.549, 2.933], [4.1, 8.665, 3.099], [8.091, 0.656, 5.943], [9.818, 6.008, 4.099]]}}, "structure_relaxed_by_dft": {"cubic_cell_side_angstrom": 10.508, "positions_angstrom": {"Al": [[1.057, 3.646, 2.103], [0.952, 9.134, 8.265], [1.327, 4.488, 6.033], [2.646, 0.731, 9.022], [5.977, 3.736, 10.074], [4.103, 3.124, 4.668], [5.817, 8.621, 5.87], [6.466, 6.423, 0.966], [0.033, 8.558, 2.408], [3.909, 5.735, 9.715], [9.063, 6.968, 9.337]], "O": [[2.745, 9.451, 8.754], [9.331, 1.059, 7.311], [5.597, 5.493, 10.288], [8.843, 0.401, 9.674], [8.139, 6.492, 7.971], [8.708, 1.266, 1.604], [4.242, 1.792, 3.559], [7.295, 9.655, 5.997], [4.063, 4.027, 9.152], [2.882, 1.95, 7.832], [1.544, 7.902, 1.816], [8.891, 1.248, 4.356], [5.517, 7.92, 1.329], [10.309, 8.122, 8.994], [0.735, 5.911, 5.281], [9.995, 3.493, 1.293], [9.544, 7.166, 2.795], [4.594, 3.373, 6.503], [8.412, 6.439, 5.372], [6.258, 2.903, 8.544], [9.666, 9.42, 1.211], [6.736, 1.999, 6.132], [7.517, 7.542, 10.441], [0.211, 9.338, 3.964], [5.289, 3.142, 1.277], [2.344, 4.57, 7.386], [3.675, 1.158, 10.34], [6.087, 7.002, 6.34], [2.756, 5.838, 0.478], [3.832, 10.201, 2.004], [5.438, 8.757, 4.156], [9.916, 2.824, 9.286], [0.215, 3.113, 5.943], [9.175, 4.322, 3.667], [1.524, 0.798, 5.14], [7.035, 10.045, 0.742], [7.019, 4.558, 6.55], [6.762, 5.325, 2.223], [2.743, 9.082, 4.414], [4.581, 9.159, 6.953], [9.586, 5.445, 10.053], [1.286, 5.298, 2.571], [7.068, 2.868, 3.124], [5.374, 9.073, 9.424], [0.458, 2.479, 3.362], [2.373, 3.374, 4.892], [0.823, 0.47, 8.905], [3.549, 6.801, 2.818], [7.68, 3.658, 0.094], [4.957, 4.319, 3.799], [3.839, 7.064, 8.621], [2.393, 2.666, 1.619], [1.02, 9.175, 6.535]], "Si": [[7.393, 6.157, 6.627], [1.343, 9.667, 5.047], [8.607, 10.457, 0.694], [3.4, 3.449, 7.796], [4.168, 8.606, 8.392], [1.083, 2.29, 4.869], [2.247, 6.441, 1.87], [9.237, 3.92, 10.36], [6.327, 8.736, 0.156], [5.989, 3.988, 2.632], [9.889, 1.275, 8.838], [6.213, 3.276, 7.016]], "Ta": [[3.904, 1.631, 1.66], [8.892, 2.544, 2.918], [3.98, 8.642, 3.078], [8.099, 0.767, 5.962], [9.734, 5.991, 4.177]]}}, "run_times": ["a learned potential's quench at 7 K/ps in LAMMPS, 4 melts to a run, 4 runs (400 to 401 atoms): 3,946 to 4,149 s each on 4 vCPUs (AMD EPYC).", "a learned potential's quench of 6 small cells in LAMMPS (81 atoms): 197 s on 4 vCPUs (AMD EPYC).", "r²SCAN relaxation, 6 runs (81 to 83 atoms): 35 to 83 s each on 16 vCPUs (AMD EPYC, Intel Xeon).", "r²SCAN single point, 6 runs (81 to 83 atoms): 5 to 13 s each on 16 vCPUs (AMD EPYC, Intel Xeon).", "HSE06 single point, 6 runs (81 to 83 atoms): 11 to 28 s each on 16 vCPUs (AMD EPYC)."]}